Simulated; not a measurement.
{"material": "F-43m ZnS(110) on P2/c InTaO₄(110)", "family": "junctions of semiconductors and insulators", "design": {"substrate": "InTaO4", "film": "ZnS", "fit": 1}, "method": "One abrupt interface between two stoichiometric slabs in vacuum, at 0 K, with the film strained to the substrate. Indices are on the axes of each space group's standard setting. Each crystal was relaxed beforehand in r²SCAN+rVV10 in VASP. The learned potential PET-MAD ranked its faces and endings, and with D3 chose the arrangement, and but for magnetic metals and some other magnets set the film's thinning and inner displacements and each slab's far face, which DFT holds as they are. r²SCAN+rVV10 in our DFT code (PAW, 480 eV, dipole correction) relaxed up to 6 Å on each side of the interface, and the same atoms of each slab alone, for up to three pairs of endings. The values are those of the pair with the highest work of separation less the cost of its two cuts, which is the potential's less what the bare slabs gain in DFT. Band edges are those of the unstrained bulk crystals in HSE06, plus any spin–orbit shift from r²SCAN in VASP, lined up by the atoms' potentials in each slab's middle, and followed to the interface along any field there.", "check_against_measurements": {"summary": "The valence offsets were compared with published measurements on 103 pairs, whatever face was measured, and the conduction offsets on 40, many of them derived from measured gaps. They were 0.91 and 0.93 eV off (root mean square). Half of the valence offsets were within 0.38 eV, but 19 missed by over 1 eV, and the worst by 3.9 eV. Sorted afterwards, those with a face that is said to be made neutral by a partly filled plane, or with a warning of a field, did no better than predicting no change, and those with a gap of over 6 eV were about 1.2 eV off. The work and the dipole are unchecked. About a fifth of the library was added after this comparison: most of its magnets, ordered alloys and semimetals, every crystal of over 24 atoms, and those with Pr, Nd or a noble gas.", "properties": {"valence offset": {"bar": "missed, with a mean error in a change of 0.92 eV, against a bar of 0.35 and 1.76 for predicting no change", "least_change_taken_as_resolved": "0.95 eV"}, "conduction offset": {"bar": "missed, with a mean error in a change of 0.70 eV, against a bar of 0.35 and 1.42 for predicting no change", "least_change_taken_as_resolved": "0.95 eV"}}}, "known_limit": "Our DFT code often warns that a k-mesh, which is shifted off Γ, lacks the crystal's symmetry. For 107 bulk crystals with that warning, the HSE06 gaps were within 0.1 eV of VASP's. Its effect on the slabs is untested.", "warnings": ["Nothing tests how far the two crystals would react in time, or whether this interface could be grown. Other faces, endings or oxygen contents can give very different values."], "caution": "Some of these results are doubtful; see the notes after them.", "substrate": {"formula": "InTaO4", "space_group": "P2/c", "lattice_lengths_A": [4.837, 5.782, 5.162], "face": "(110)", "cells_in_the_ending": 1, "outer_planes_before_relaxing": "InTaO₂, O₂ at 0.8 Å, O₂ at 2.0 Å, InTaO₂ at 2.7 Å", "on_the_relaxed_bare_face": "each element's outermost atom lies at a depth of 0.0 Å for O, 0.6 Å for In and 0.7 Å for Ta", "hse06_gap_eV": 5.36, "r2scan_rvv10_gap_without_spin_orbit_coupling_eV": 4.31, "spin_orbit_coupling_included": true, "bare_ionisation_energy_eV": 8.13, "bare_electron_affinity_eV": 2.77}, "film": {"formula": "ZnS", "space_group": "F-43m", "lattice_lengths_A": [5.37, 5.37, 5.37], "face": "(110)", "cells_in_the_ending": 1, "outer_planes_before_relaxing": "ZnS, ZnS at 1.9 Å", "on_the_relaxed_bare_face": "each element's outermost atom lies at a depth of 0.0 Å for S and 0.6 Å for Zn", "note": "The lattice lengths are the unstrained crystal's, and the bare levels the strained film's.", "hse06_gap_eV": 3.4, "r2scan_rvv10_gap_without_spin_orbit_coupling_eV": 2.7, "spin_orbit_coupling_included": true, "bare_ionisation_energy_eV": 6.76, "bare_electron_affinity_eV": 3.36}, "fit": "2 cells of ZnS(110) on 1 of InTaO₄(110), with [001] along [001], in 38.9 Å² and 100 atoms; the film is strained by −0.6% and −4.0% in the plane and +2.3% along its normal", "values": {"valence_offset_eV": 1.92, "conduction_offset_eV": -0.04, "work_of_separation_J_per_m2": 1.25, "shortest_distance_across_A": 2.01, "interface_dipole_eV": 0.55, "alignment": "between types I and II, as the two conduction edges are nearly level"}, "standard_errors": {}, "definitions": {"valence_offset_eV": "The film's valence edge less the substrate's.", "conduction_offset_eV": "The film's conduction edge less the substrate's.", "work_of_separation_J_per_m2": "The energy to part the interface into two relaxed slabs, with the film still strained.", "shortest_distance_across_A": "The shortest distance between an atom of the substrate and one of the film.", "interface_dipole_eV": "How far joining raises the film's levels against the substrate's, from where a common vacuum level puts them."}, "search": ["the learned potential PET-MAD, with D3's dispersion, relaxed 32 placings, and has a work of separation of 1.18 J/m² for this one", "InTaO₄ ends, before relaxing and in one cell of its face, in InTaO₂, O₂ at 0.8 Å, O₂ at 2.0 Å, InTaO₂ at 2.7 Å", "ZnS ends, before relaxing and in one cell of its face, in ZnS, ZnS at 1.9 Å"], "other_endings": [], "bonding": "shortest distance across 2.01 Å (Zn–O, the film's atom first); contacts within 1.17 times their covalent radii and 0.7 Å of both atoms' shortest: Zn–O 5.1 per nm² at 2.01 Å, S–In 2.6 per nm² at 2.56 Å, S–Ta 2.6 per nm² at 2.73 Å", "structure": {"cell_A": [[5.162, 0.0, 0.0], [-0.112, 7.537, 0.0], [0.0, 0.0, 51.2]], "symbols": "O O Ta In O O O O In Ta O O O O Ta In O O O O In Ta O O O O Ta In O O O O In Ta O O O O Ta In O O O O In Ta O O O O Ta In O O O O In Ta O O Zn S Zn S Zn S Zn S Zn S Zn S Zn S Zn S Zn S Zn S Zn S Zn S Zn S Zn S Zn S Zn S Zn S Zn S Zn S Zn S", "substrate_atoms": 60, "positions_from_the_learned_potential_A": [[1.81, 4.59, 6.91], [1.35, 1.1, 6.86], [1.33, 2.86, 7.58], [1.6, 6.63, 7.49], [4.77, 3.23, 8.0], [3.45, 7.23, 8.13], [2.21, 2.6, 9.2], [0.58, 6.27, 9.3], [4.05, 3.44, 9.92], [4.05, 7.19, 9.86], [4.89, 1.38, 10.11], [3.11, 5.31, 10.13], [2.5, 0.03, 10.91], [0.68, 3.96, 10.97], [1.46, 5.68, 11.17], [1.49, 1.87, 11.19], [4.99, 6.63, 11.7], [3.25, 2.86, 11.87], [2.21, 5.55, 12.9], [0.52, 1.78, 13.06], [3.98, 6.56, 13.57], [4.04, 2.77, 13.59], [4.79, 4.49, 13.78], [3.1, 0.88, 13.81], [2.4, 3.12, 14.65], [0.6, 7.04, 14.68], [1.46, 1.23, 14.87], [1.4, 4.98, 14.89], [4.98, 2.21, 15.41], [3.18, 5.99, 15.57], [2.21, 1.11, 16.61], [0.41, 4.89, 16.77], [3.98, 2.12, 17.28], [3.93, 5.87, 17.3], [4.79, 0.06, 17.49], [2.99, 3.98, 17.52], [2.29, 6.22, 18.36], [0.6, 2.61, 18.39], [1.35, 4.33, 18.58], [1.4, 0.54, 18.6], [4.87, 5.31, 19.12], [3.18, 1.55, 19.27], [2.13, 4.24, 20.31], [0.41, 0.46, 20.48], [3.9, 5.22, 21.0], [3.92, 1.41, 21.0], [4.68, 3.14, 21.17], [2.9, 7.06, 21.25], [2.27, 1.79, 22.01], [0.49, 5.72, 22.11], [1.25, 7.46, 22.3], [1.32, 3.66, 22.21], [4.84, 0.82, 22.9], [3.11, 4.5, 23.01], [1.96, 7.45, 24.0], [0.42, 3.68, 24.06], [3.93, 0.43, 24.75], [3.93, 4.14, 24.67], [3.45, 5.83, 25.47], [3.18, 2.5, 25.29], [4.02, 4.26, 43.77], [3.0, 2.36, 44.34], [1.81, 6.14, 42.34], [0.5, 4.24, 42.22], [4.38, 4.26, 40.28], [3.03, 6.13, 40.34], [1.84, 2.38, 38.37], [0.5, 4.25, 38.37], [4.4, 4.27, 36.43], [3.11, 2.37, 36.43], [1.79, 6.15, 34.49], [0.5, 4.25, 34.49], [4.4, 4.27, 32.55], [3.05, 6.13, 32.55], [1.79, 6.16, 30.6], [0.51, 4.25, 30.64], [4.38, 4.29, 28.73], [3.03, 6.16, 28.67], [1.84, 6.05, 26.65], [0.46, 4.24, 26.82], [4.08, 0.49, 43.77], [2.94, 6.13, 44.34], [1.86, 2.37, 42.34], [0.56, 0.47, 42.22], [4.44, 0.49, 40.28], [3.09, 2.36, 40.34], [1.79, 6.15, 38.37], [0.55, 0.48, 38.37], [4.45, 0.5, 36.43], [3.05, 6.13, 36.43], [1.84, 2.38, 34.49], [0.55, 0.48, 34.49], [4.45, 0.5, 32.55], [3.11, 2.37, 32.55], [1.86, 2.37, 30.59], [0.54, 0.48, 30.6], [4.48, 0.49, 28.62], [3.11, 2.34, 28.65], [1.79, 2.4, 26.73], [0.54, 0.45, 26.6]], "relaxed_positions_A": [[1.81, 4.59, 6.91], [1.35, 1.1, 6.86], [1.33, 2.86, 7.58], [1.6, 6.63, 7.49], [4.77, 3.23, 8.0], [3.45, 7.23, 8.13], [2.21, 2.6, 9.2], [0.58, 6.27, 9.3], [4.05, 3.44, 9.92], [4.05, 7.19, 9.86], [4.89, 1.38, 10.11], [3.11, 5.31, 10.13], [2.5, 0.03, 10.91], [0.68, 3.96, 10.97], [1.46, 5.68, 11.17], [1.49, 1.87, 11.19], [4.99, 6.63, 11.7], [3.25, 2.86, 11.87], [2.21, 5.55, 12.9], [0.52, 1.78, 13.06], [3.98, 6.56, 13.57], [4.04, 2.77, 13.59], [4.79, 4.49, 13.78], [3.1, 0.88, 13.81], [2.4, 3.12, 14.65], [0.6, 7.04, 14.68], [1.46, 1.23, 14.87], [1.4, 4.98, 14.89], [4.98, 2.21, 15.41], [3.18, 5.99, 15.57], [2.21, 1.11, 16.61], [0.41, 4.89, 16.77], [3.98, 2.12, 17.28], [3.93, 5.87, 17.3], [4.79, 0.06, 17.49], [2.99, 3.98, 17.52], [2.29, 6.22, 18.36], [0.6, 2.61, 18.39], [1.35, 4.33, 18.58], [1.4, 0.54, 18.6], [4.87, 5.31, 19.12], [3.18, 1.55, 19.27], [2.12, 4.24, 20.31], [0.4, 0.45, 20.48], [3.9, 5.21, 21.01], [3.92, 1.41, 21.0], [4.68, 3.13, 21.17], [2.89, 7.05, 21.24], [2.28, 1.79, 22.02], [0.49, 5.71, 22.13], [1.25, 7.45, 22.31], [1.32, 3.65, 22.23], [4.83, 0.82, 22.89], [3.11, 4.5, 23.02], [1.96, 7.45, 24.01], [0.4, 3.63, 24.06], [3.93, 0.43, 24.76], [3.93, 4.13, 24.68], [3.45, 5.84, 25.46], [3.17, 2.49, 25.29], [4.01, 4.26, 43.79], [2.99, 2.36, 44.37], [1.8, 6.14, 42.36], [0.49, 4.24, 42.24], [4.37, 4.26, 40.31], [3.02, 6.13, 40.36], [1.83, 2.38, 38.4], [0.49, 4.25, 38.39], [4.39, 4.27, 36.45], [3.1, 2.37, 36.45], [1.78, 6.15, 34.51], [0.49, 4.25, 34.51], [4.39, 4.27, 32.57], [3.04, 6.14, 32.57], [1.78, 6.16, 30.63], [0.5, 4.25, 30.65], [4.37, 4.29, 28.75], [3.02, 6.16, 28.68], [1.85, 6.05, 26.65], [0.45, 4.25, 26.82], [4.07, 0.49, 43.79], [2.93, 6.13, 44.37], [1.85, 2.37, 42.36], [0.55, 0.47, 42.24], [4.43, 0.49, 40.31], [3.08, 2.36, 40.36], [1.78, 6.15, 38.4], [0.54, 0.48, 38.39], [4.44, 0.5, 36.45], [3.04, 6.14, 36.45], [1.83, 2.38, 34.51], [0.54, 0.48, 34.51], [4.44, 0.5, 32.57], [3.1, 2.37, 32.57], [1.85, 2.37, 30.61], [0.53, 0.49, 30.61], [4.48, 0.49, 28.64], [3.1, 2.35, 28.67], [1.78, 2.41, 26.74], [0.54, 0.45, 26.61]], "largest_force_eV_per_A": 0.054}, "notes_on_the_results": {"warnings": ["The joined cell has rearranged, moving an atom of O in InTaO₄ by 1.3 Å, and another search could end elsewhere."]}, "run_times": ["structure search with the learned potential PET-MAD and D3 (100 atoms): 167 s on 16 vCPUs (Intel Xeon).", "r²SCAN+rVV10 potentials and edges of a bulk crystal in our DFT code, 2 runs (2 to 12 atoms): 4 to 5 s each on 16 vCPUs (AMD EPYC).", "HSE06 band edges of a bulk crystal in our DFT code, 2 runs (2 to 12 atoms): 8 to 9 s each on 16 vCPUs (AMD EPYC, Intel Xeon).", "r²SCAN+rVV10 relaxation of a slab in our DFT code, 3 runs (40 to 100 atoms): 29 to 313 s each on 16 vCPUs (Intel Xeon).", "r²SCAN+rVV10 single point of a slab in our DFT code, 3 runs (40 to 100 atoms): 38 to 145 s each on 16 vCPUs (Intel Xeon)."]}